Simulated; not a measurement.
{"series": "Thermal ALD from Ni(CH2CHCH2)2 and SiH2Cl2", "what_changes": "the film or its face", "about": "These values are gathered from the members' own records, and the series may have further members that aren't given here. A pair of members is compared in the methods that have both. The methods disagree on it if two put it in opposite orders, each by more than any stated margin, and it's otherwise too close to tell if one is within that margin. Signs are counted likewise. A percentage is null where the mean size is within the margin. Agreement between methods doesn't show that they're right.", "quantities": [{"quantity": "the lowest temperature at which the precursor by itself goes on depositing its metal, or a carbide, nitride, oxide or phosphide of it, in K", "methods_and_checks": ["Our own mean-field simulations of thermal ALD on one face of the film, every 25 °C from 50 to 650 °C, with rate constants from plane-wave DFT: rev-vdW-DF2's structures and vibrations, and each functional's single points. Doses are 10 Pa of the precursor for 2 s and 100 Pa of each co-reactant for 10 s. optB88-vdW is close kin to rev-vdW-DF2, and RPBE has no dispersion, which can give a molecule a false barrier to landing. The model has only the film's own surface and buries free carbon only where a quantity says so, so it can miss the decomposition that ends a real window. It assumes that by-products never return, so that an uphill cycle can run, that a dose of Si or B limits itself, and that just one layer of a compound film can react in a cycle, and mixes freely. It also assumes that H and a co-reactant's own species don't crowd the precursor's, though in DFT's layers they do. Many windows rest on that, so a note gives rev-vdW-DF2's value with shared crowding where it differs. Each cycle has its own list of steps, whose choice can change a carbon-bearing precursor's growth hundreds of times, and decide whether there is any. A full layer can jam, since a step's products need their whole size in it, which can give a false lack of growth. Growth can be very sensitive to those sizes: making one residue 7% smaller cut one cycle's a hundredfold, and giving fragments that differ only in H their own sizes, in place of one, moved some onsets by over 200 K, in several functionals alike. Growth counts as the film's where it's near its composition, the precursor doesn't go on depositing with its residues, and no one foreign solid stays favoured, with over one atom a nm² of its foreign elements on the face, through all the doses (in unlimited growth, the precursor's) of the last cycle, or of most of the last ones where they swing. One usually is after some dose, so a real film may be impure. Growth doesn't count as self-limited where a longer dose of the precursor, or of a co-reactant with Al or Zn, was found to raise the deposit steeply, to several layers. All four functionals put every checked deposition from a halide, a carbonyl or RuO4 too far uphill, by about half of its enthalpy's mean size, so a lack of growth, or etching, may be false even where they agree. This model missed our pass mark against published processes (70% of each outcome right, and temperatures within 50 K, better than guessing their median and 75% in order). So did an earlier version, whose cases guided its changes. It ran at its own doses, on flat faces, and is fitted to no case, but wasn't built blind to any. Growth counted, self-limited or not, at any temperature that the paper tried, unless one foreign solid stayed favoured. The figures are rev-vdW-DF2's. Its new cases are too few for a pass. Of 6 processes that grew the metal, it grew it in 3, but all of those are just old cases with one more dose. In 6 that grew an oxide or a nitride, it grew no metal, but nothing else either. For 7 precursors, its temperatures of decomposition were a mean 219 K from the published ones (42% of the absolute temperature; +162 K with its sign), or 120 K (23%; +40 K) if their carbon can become graphite, against 85 K for guessing their median. Many of the published ones are only upper bounds, and one is disputed. On the old cases, which are no test of the changes, it grew the metal in 19 of the 24 that did (RPBE in 4, and rev-vdW-DF2 in 2 if every adsorbate crowds every other), and wrongly in 3 of the 11 that didn't. It was off by 78 K (16%; +58 K) in 18 lowest reported temperatures of growth, against 47 K for guessing, and by 267 K (50%; +255 K) in 8 of decomposition, or 126 K (24%; +37 K) with graphite, against 86 K. Temperatures outside 50 to 650 °C count as those ends, and without graphite 9 of the 15 precursors didn't decompose below 650 °C. Most of the processes that grew the metal burn the ligands of Ru, Rh or Ir, and none confirms the model's growth from a chloride, or of a silicide or an aluminide. The model also missed our pass mark on published processes for Co, Cu, Ni, Pt, W and four nitrides, with no silicide or aluminide among them. They were listed beforehand, but the model was then changed after runs on closely related cycles, and a few weren't calculated. In rev-vdW-DF2 it grew the metal in 13 of 15 that did (7 if every adsorbate crowds every other, and 4 in RPBE), though two of those were only a Cu precursor's own decomposition. The count stayed at 13 until more of nitrogen's steps were added, which made it 14, but that came after these results had been seen, so the gain is no test. It grew the metal in just 2 of 12 more that had been set aside as poorer tests. It grew a conducting nitride in 2 of 10 that did, and only from 450 °C. Of 28 that gave an oxide, another nitride or nothing, it wrongly grew the conductor in 11 (4 with that crowding), and nothing in 14. With O₂ or O₃ as the only co-reactant, all 12 processes of Co, Cu, Ni and W really gave oxides, but it gave the metal in 7. It was off by a mean 122 K (23% of the absolute temperature; +89 K with its sign) in 11 lowest reported temperatures of growth, most of all on the nitrides, against 79 K for guessing their median. In 11 temperatures of decomposition, many only bounds and none on Cu or Ni, it was off by 264 K (51%; +264 K), or 135 K (26%; +84 K) with graphite, against 66 K. Those figures count as 650 °C the 2 that didn't grow below that, and the 7 that didn't decompose (1 with graphite)."], "members": [{"member": "NiSi(010)", "note": "With shared crowding, 523 K. Any metal from the precursor by itself grows at this compound face's rates, though it would soon cover the face, so such growth may be false. As the precursor lands, a ligand already lets go of much of its hold on the metal, so its binding includes that, and its first barriers aren't those of the whole molecule. Whether a search finds such a form is partly chance, and can make similar precursors' binding differ by over 2 eV. The precursor's carbon has no sink in the model's main runs, so any that stays shuts the face, and limits the growth by assumption. A lack of deposition by the precursor alone, or a window's upper end, is therefore no sign that it's stable. In the other limit, if its carbon can also become graphite with no barrier, which may be too easy, the precursor alone first goes on depositing at 150 °C in rev-vdW-DF2. Only bare C atoms and chains become graphite, so any other fragments can jam the face, and delay that by over 100 K. Near or below the simulated amounts of Ni*, DFT's layers rebuild the face or react, so their saturation is unsure, and a real face may go on reacting.", "rev-vdW-DF2": 448.0, "r²SCAN+rVV10": 498.0, "optB88-vdW": 473.0, "RPBE": 473.0}, {"member": "NiSi(111)", "note": "With shared crowding, 673 K. Any metal from the precursor by itself grows at this compound face's rates, though it would soon cover the face, so such growth may be false. The precursor's carbon has no sink in the model's main runs, so any that stays shuts the face, and limits the growth by assumption. A lack of deposition by the precursor alone, or a window's upper end, is therefore no sign that it's stable. In the other limit, if its carbon can also become graphite with no barrier, which may be too easy, the precursor alone first goes on depositing at 325 °C in rev-vdW-DF2. Only bare C atoms and chains become graphite, so any other fragments can jam the face, and delay that by over 100 K.", "rev-vdW-DF2": 573.0, "r²SCAN+rVV10": 598.0, "optB88-vdW": 598.0, "RPBE": 648.0}, {"member": "NiSi₂(111)", "note": "With shared crowding, 548 K. Any metal from the precursor by itself grows at this compound face's rates, though it would soon cover the face, so such growth may be false. The precursor's carbon has no sink in the model's main runs, so any that stays shuts the face, and limits the growth by assumption. A lack of deposition by the precursor alone, or a window's upper end, is therefore no sign that it's stable. In the other limit, if its carbon can also become graphite with no barrier, which may be too easy, the precursor alone first goes on depositing at 250 °C in rev-vdW-DF2. Only bare C atoms and chains become graphite, so any other fragments can jam the face, and delay that by over 100 K. Near or below the simulated amounts of Ni* and CH2CHCH2*, DFT's layers rebuild the face or react, so their saturation is unsure, and a real face may go on reacting.", "rev-vdW-DF2": 523.0, "r²SCAN+rVV10": 523.0, "optB88-vdW": 523.0, "RPBE": 498.0}, {"member": "δ-Ni₂Si(100)", "note": "With shared crowding, 323 K. Any metal from the precursor by itself grows at this compound face's rates, though it would soon cover the face, so such growth may be false. As the precursor lands, a ligand already lets go of much of its hold on the metal, so its binding includes that, and its first barriers aren't those of the whole molecule. Whether a search finds such a form is partly chance, and can make similar precursors' binding differ by over 2 eV. The precursor's carbon has no sink in the model's main runs, so any that stays shuts the face, and limits the growth by assumption. A lack of deposition by the precursor alone, or a window's upper end, is therefore no sign that it's stable. In the other limit, if its carbon can also become graphite with no barrier, which may be too easy, the precursor alone first goes on depositing at 125 °C in rev-vdW-DF2. Only bare C atoms and chains become graphite, so any other fragments can jam the face, and delay that by over 100 K.", "rev-vdW-DF2": 398.0, "r²SCAN+rVV10": 423.0, "optB88-vdW": 398.0, "RPBE": 373.0}], "agreement": {"margin": 25.0, "all methods but RPBE": {"on_each_member's_sign": {"agree": 4, "disagree": 0}, "on_each_pair's_order": {"agree": 5, "disagree": 0, "too_close_to_tell": 1}}, "all methods": {"on_each_member's_sign": {"agree": 4, "disagree": 0}, "on_each_pair's_order": {"agree": 5, "disagree": 0, "too_close_to_tell": 1}}, "r²SCAN+rVV10 against rev-vdW-DF2": {"on_each_member's_sign": {"agree": 4, "disagree": 0}, "on_each_pair's_order": {"agree": 5, "disagree": 0, "too_close_to_tell": 1}, "mean_difference": 25.0, "mean_absolute_difference_as_percent_of_the_mean_size": 5.1, "mean_absolute_difference_in_changes_between_members_as_percent_of_their_mean_size": 25.0}, "optB88-vdW against rev-vdW-DF2": {"on_each_member's_sign": {"agree": 4, "disagree": 0}, "on_each_pair's_order": {"agree": 6, "disagree": 0}, "mean_difference": 12.5, "mean_absolute_difference_as_percent_of_the_mean_size": 2.6, "mean_absolute_difference_in_changes_between_members_as_percent_of_their_mean_size": 16.7}, "RPBE against rev-vdW-DF2": {"on_each_member's_sign": {"agree": 4, "disagree": 0}, "on_each_pair's_order": {"agree": 5, "disagree": 0, "too_close_to_tell": 1}, "mean_difference": 12.5, "mean_absolute_difference_as_percent_of_the_mean_size": 7.7, "mean_absolute_difference_in_changes_between_members_as_percent_of_their_mean_size": 58.3}}}, {"quantity": "the lowest temperature at which one dose of the precursor by itself leaves a C atom a nm² in broken ligands, in K", "methods_and_checks": ["Our own mean-field simulations of thermal ALD on one face of the film, every 25 °C from 50 to 650 °C, with rate constants from plane-wave DFT: rev-vdW-DF2's structures and vibrations, and each functional's single points. Doses are 10 Pa of the precursor for 2 s and 100 Pa of each co-reactant for 10 s. optB88-vdW is close kin to rev-vdW-DF2, and RPBE has no dispersion, which can give a molecule a false barrier to landing. The model has only the film's own surface and buries free carbon only where a quantity says so, so it can miss the decomposition that ends a real window. It assumes that by-products never return, so that an uphill cycle can run, that a dose of Si or B limits itself, and that just one layer of a compound film can react in a cycle, and mixes freely. It also assumes that H and a co-reactant's own species don't crowd the precursor's, though in DFT's layers they do. Many windows rest on that, so a note gives rev-vdW-DF2's value with shared crowding where it differs. Each cycle has its own list of steps, whose choice can change a carbon-bearing precursor's growth hundreds of times, and decide whether there is any. A full layer can jam, since a step's products need their whole size in it, which can give a false lack of growth. Growth can be very sensitive to those sizes: making one residue 7% smaller cut one cycle's a hundredfold, and giving fragments that differ only in H their own sizes, in place of one, moved some onsets by over 200 K, in several functionals alike. Growth counts as the film's where it's near its composition, the precursor doesn't go on depositing with its residues, and no one foreign solid stays favoured, with over one atom a nm² of its foreign elements on the face, through all the doses (in unlimited growth, the precursor's) of the last cycle, or of most of the last ones where they swing. One usually is after some dose, so a real film may be impure. Growth doesn't count as self-limited where a longer dose of the precursor, or of a co-reactant with Al or Zn, was found to raise the deposit steeply, to several layers. All four functionals put every checked deposition from a halide, a carbonyl or RuO4 too far uphill, by about half of its enthalpy's mean size, so a lack of growth, or etching, may be false even where they agree. This model missed our pass mark against published processes (70% of each outcome right, and temperatures within 50 K, better than guessing their median and 75% in order). So did an earlier version, whose cases guided its changes. It ran at its own doses, on flat faces, and is fitted to no case, but wasn't built blind to any. Growth counted, self-limited or not, at any temperature that the paper tried, unless one foreign solid stayed favoured. The figures are rev-vdW-DF2's. Its new cases are too few for a pass. Of 6 processes that grew the metal, it grew it in 3, but all of those are just old cases with one more dose. In 6 that grew an oxide or a nitride, it grew no metal, but nothing else either. For 7 precursors, its temperatures of decomposition were a mean 219 K from the published ones (42% of the absolute temperature; +162 K with its sign), or 120 K (23%; +40 K) if their carbon can become graphite, against 85 K for guessing their median. Many of the published ones are only upper bounds, and one is disputed. On the old cases, which are no test of the changes, it grew the metal in 19 of the 24 that did (RPBE in 4, and rev-vdW-DF2 in 2 if every adsorbate crowds every other), and wrongly in 3 of the 11 that didn't. It was off by 78 K (16%; +58 K) in 18 lowest reported temperatures of growth, against 47 K for guessing, and by 267 K (50%; +255 K) in 8 of decomposition, or 126 K (24%; +37 K) with graphite, against 86 K. Temperatures outside 50 to 650 °C count as those ends, and without graphite 9 of the 15 precursors didn't decompose below 650 °C. Most of the processes that grew the metal burn the ligands of Ru, Rh or Ir, and none confirms the model's growth from a chloride, or of a silicide or an aluminide. The model also missed our pass mark on published processes for Co, Cu, Ni, Pt, W and four nitrides, with no silicide or aluminide among them. They were listed beforehand, but the model was then changed after runs on closely related cycles, and a few weren't calculated. In rev-vdW-DF2 it grew the metal in 13 of 15 that did (7 if every adsorbate crowds every other, and 4 in RPBE), though two of those were only a Cu precursor's own decomposition. The count stayed at 13 until more of nitrogen's steps were added, which made it 14, but that came after these results had been seen, so the gain is no test. It grew the metal in just 2 of 12 more that had been set aside as poorer tests. It grew a conducting nitride in 2 of 10 that did, and only from 450 °C. Of 28 that gave an oxide, another nitride or nothing, it wrongly grew the conductor in 11 (4 with that crowding), and nothing in 14. With O₂ or O₃ as the only co-reactant, all 12 processes of Co, Cu, Ni and W really gave oxides, but it gave the metal in 7. It was off by a mean 122 K (23% of the absolute temperature; +89 K with its sign) in 11 lowest reported temperatures of growth, most of all on the nitrides, against 79 K for guessing their median. In 11 temperatures of decomposition, many only bounds and none on Cu or Ni, it was off by 264 K (51%; +264 K), or 135 K (26%; +84 K) with graphite, against 66 K. Those figures count as 650 °C the 2 that didn't grow below that, and the 7 that didn't decompose (1 with graphite)."], "members": [{"member": "NiSi(010)", "note": "Perhaps lower in rev-vdW-DF2, r²SCAN+rVV10, optB88-vdW and RPBE. With shared crowding, 373 K. Any metal from the precursor by itself grows at this compound face's rates, though it would soon cover the face, so such growth may be false. As the precursor lands, a ligand already lets go of much of its hold on the metal, so its binding includes that, and its first barriers aren't those of the whole molecule. Whether a search finds such a form is partly chance, and can make similar precursors' binding differ by over 2 eV. The precursor's carbon has no sink in the model's main runs, so any that stays shuts the face, and limits the growth by assumption. A lack of deposition by the precursor alone, or a window's upper end, is therefore no sign that it's stable. In the other limit, if its carbon can also become graphite with no barrier, which may be too easy, the precursor alone first goes on depositing at 150 °C in rev-vdW-DF2. Only bare C atoms and chains become graphite, so any other fragments can jam the face, and delay that by over 100 K. Near or below the simulated amounts of Ni*, DFT's layers rebuild the face or react, so their saturation is unsure, and a real face may go on reacting.", "rev-vdW-DF2": 323.0, "r²SCAN+rVV10": 323.0, "optB88-vdW": 323.0, "RPBE": 323.0}, {"member": "NiSi(111)", "note": "Perhaps lower in rev-vdW-DF2, r²SCAN+rVV10, optB88-vdW and RPBE. With shared crowding, 548 K. Any metal from the precursor by itself grows at this compound face's rates, though it would soon cover the face, so such growth may be false. The precursor's carbon has no sink in the model's main runs, so any that stays shuts the face, and limits the growth by assumption. A lack of deposition by the precursor alone, or a window's upper end, is therefore no sign that it's stable. In the other limit, if its carbon can also become graphite with no barrier, which may be too easy, the precursor alone first goes on depositing at 325 °C in rev-vdW-DF2. Only bare C atoms and chains become graphite, so any other fragments can jam the face, and delay that by over 100 K.", "rev-vdW-DF2": 323.0, "r²SCAN+rVV10": 323.0, "optB88-vdW": 323.0, "RPBE": 323.0}, {"member": "NiSi₂(111)", "note": "Perhaps lower in rev-vdW-DF2, r²SCAN+rVV10, optB88-vdW and RPBE. With shared crowding, 473 K. Any metal from the precursor by itself grows at this compound face's rates, though it would soon cover the face, so such growth may be false. The precursor's carbon has no sink in the model's main runs, so any that stays shuts the face, and limits the growth by assumption. A lack of deposition by the precursor alone, or a window's upper end, is therefore no sign that it's stable. In the other limit, if its carbon can also become graphite with no barrier, which may be too easy, the precursor alone first goes on depositing at 250 °C in rev-vdW-DF2. Only bare C atoms and chains become graphite, so any other fragments can jam the face, and delay that by over 100 K. Near or below the simulated amounts of Ni* and CH2CHCH2*, DFT's layers rebuild the face or react, so their saturation is unsure, and a real face may go on reacting.", "rev-vdW-DF2": 323.0, "r²SCAN+rVV10": 323.0, "optB88-vdW": 323.0, "RPBE": 323.0}, {"member": "δ-Ni₂Si(100)", "note": "Perhaps lower in rev-vdW-DF2, r²SCAN+rVV10, optB88-vdW and RPBE. Any metal from the precursor by itself grows at this compound face's rates, though it would soon cover the face, so such growth may be false. As the precursor lands, a ligand already lets go of much of its hold on the metal, so its binding includes that, and its first barriers aren't those of the whole molecule. Whether a search finds such a form is partly chance, and can make similar precursors' binding differ by over 2 eV. The precursor's carbon has no sink in the model's main runs, so any that stays shuts the face, and limits the growth by assumption. A lack of deposition by the precursor alone, or a window's upper end, is therefore no sign that it's stable. In the other limit, if its carbon can also become graphite with no barrier, which may be too easy, the precursor alone first goes on depositing at 125 °C in rev-vdW-DF2. Only bare C atoms and chains become graphite, so any other fragments can jam the face, and delay that by over 100 K.", "rev-vdW-DF2": 323.0, "r²SCAN+rVV10": 323.0, "optB88-vdW": 323.0, "RPBE": 323.0}], "agreement": {"margin": 25.0, "all methods but RPBE": {"on_each_member's_sign": {"agree": 4, "disagree": 0}, "on_each_pair's_order": {"agree": 0, "disagree": 0, "too_close_to_tell": 6}}, "all methods": {"on_each_member's_sign": {"agree": 4, "disagree": 0}, "on_each_pair's_order": {"agree": 0, "disagree": 0, "too_close_to_tell": 6}}, "r²SCAN+rVV10 against rev-vdW-DF2": {"on_each_member's_sign": {"agree": 4, "disagree": 0}, "on_each_pair's_order": {"agree": 0, "disagree": 0, "too_close_to_tell": 6}, "mean_difference": 0.0, "mean_absolute_difference_as_percent_of_the_mean_size": 0.0, "mean_absolute_difference_in_changes_between_members_as_percent_of_their_mean_size": null}, "optB88-vdW against rev-vdW-DF2": {"on_each_member's_sign": {"agree": 4, "disagree": 0}, "on_each_pair's_order": {"agree": 0, "disagree": 0, "too_close_to_tell": 6}, "mean_difference": 0.0, "mean_absolute_difference_as_percent_of_the_mean_size": 0.0, "mean_absolute_difference_in_changes_between_members_as_percent_of_their_mean_size": null}, "RPBE against rev-vdW-DF2": {"on_each_member's_sign": {"agree": 4, "disagree": 0}, "on_each_pair's_order": {"agree": 0, "disagree": 0, "too_close_to_tell": 6}, "mean_difference": 0.0, "mean_absolute_difference_as_percent_of_the_mean_size": 0.0, "mean_absolute_difference_in_changes_between_members_as_percent_of_their_mean_size": null}}}, {"quantity": "the lowest temperature at which the precursor by itself goes on depositing if its carbon can also become graphite with no barrier, in K", "methods_and_checks": ["Our own mean-field simulations of thermal ALD on one face of the film, every 25 °C from 50 to 650 °C, with rate constants from plane-wave DFT: rev-vdW-DF2's structures and vibrations, and each functional's single points. Doses are 10 Pa of the precursor for 2 s and 100 Pa of each co-reactant for 10 s. optB88-vdW is close kin to rev-vdW-DF2, and RPBE has no dispersion, which can give a molecule a false barrier to landing. The model has only the film's own surface and buries free carbon only where a quantity says so, so it can miss the decomposition that ends a real window. It assumes that by-products never return, so that an uphill cycle can run, that a dose of Si or B limits itself, and that just one layer of a compound film can react in a cycle, and mixes freely. It also assumes that H and a co-reactant's own species don't crowd the precursor's, though in DFT's layers they do. Many windows rest on that, so a note gives rev-vdW-DF2's value with shared crowding where it differs. Each cycle has its own list of steps, whose choice can change a carbon-bearing precursor's growth hundreds of times, and decide whether there is any. A full layer can jam, since a step's products need their whole size in it, which can give a false lack of growth. Growth can be very sensitive to those sizes: making one residue 7% smaller cut one cycle's a hundredfold, and giving fragments that differ only in H their own sizes, in place of one, moved some onsets by over 200 K, in several functionals alike. Growth counts as the film's where it's near its composition, the precursor doesn't go on depositing with its residues, and no one foreign solid stays favoured, with over one atom a nm² of its foreign elements on the face, through all the doses (in unlimited growth, the precursor's) of the last cycle, or of most of the last ones where they swing. One usually is after some dose, so a real film may be impure. Growth doesn't count as self-limited where a longer dose of the precursor, or of a co-reactant with Al or Zn, was found to raise the deposit steeply, to several layers. All four functionals put every checked deposition from a halide, a carbonyl or RuO4 too far uphill, by about half of its enthalpy's mean size, so a lack of growth, or etching, may be false even where they agree. This model missed our pass mark against published processes (70% of each outcome right, and temperatures within 50 K, better than guessing their median and 75% in order). So did an earlier version, whose cases guided its changes. It ran at its own doses, on flat faces, and is fitted to no case, but wasn't built blind to any. Growth counted, self-limited or not, at any temperature that the paper tried, unless one foreign solid stayed favoured. The figures are rev-vdW-DF2's. Its new cases are too few for a pass. Of 6 processes that grew the metal, it grew it in 3, but all of those are just old cases with one more dose. In 6 that grew an oxide or a nitride, it grew no metal, but nothing else either. For 7 precursors, its temperatures of decomposition were a mean 219 K from the published ones (42% of the absolute temperature; +162 K with its sign), or 120 K (23%; +40 K) if their carbon can become graphite, against 85 K for guessing their median. Many of the published ones are only upper bounds, and one is disputed. On the old cases, which are no test of the changes, it grew the metal in 19 of the 24 that did (RPBE in 4, and rev-vdW-DF2 in 2 if every adsorbate crowds every other), and wrongly in 3 of the 11 that didn't. It was off by 78 K (16%; +58 K) in 18 lowest reported temperatures of growth, against 47 K for guessing, and by 267 K (50%; +255 K) in 8 of decomposition, or 126 K (24%; +37 K) with graphite, against 86 K. Temperatures outside 50 to 650 °C count as those ends, and without graphite 9 of the 15 precursors didn't decompose below 650 °C. Most of the processes that grew the metal burn the ligands of Ru, Rh or Ir, and none confirms the model's growth from a chloride, or of a silicide or an aluminide. The model also missed our pass mark on published processes for Co, Cu, Ni, Pt, W and four nitrides, with no silicide or aluminide among them. They were listed beforehand, but the model was then changed after runs on closely related cycles, and a few weren't calculated. In rev-vdW-DF2 it grew the metal in 13 of 15 that did (7 if every adsorbate crowds every other, and 4 in RPBE), though two of those were only a Cu precursor's own decomposition. The count stayed at 13 until more of nitrogen's steps were added, which made it 14, but that came after these results had been seen, so the gain is no test. It grew the metal in just 2 of 12 more that had been set aside as poorer tests. It grew a conducting nitride in 2 of 10 that did, and only from 450 °C. Of 28 that gave an oxide, another nitride or nothing, it wrongly grew the conductor in 11 (4 with that crowding), and nothing in 14. With O₂ or O₃ as the only co-reactant, all 12 processes of Co, Cu, Ni and W really gave oxides, but it gave the metal in 7. It was off by a mean 122 K (23% of the absolute temperature; +89 K with its sign) in 11 lowest reported temperatures of growth, most of all on the nitrides, against 79 K for guessing their median. In 11 temperatures of decomposition, many only bounds and none on Cu or Ni, it was off by 264 K (51%; +264 K), or 135 K (26%; +84 K) with graphite, against 66 K. Those figures count as 650 °C the 2 that didn't grow below that, and the 7 that didn't decompose (1 with graphite)."], "members": [{"member": "NiSi(010)", "note": "With shared crowding, 523 K. Any metal from the precursor by itself grows at this compound face's rates, though it would soon cover the face, so such growth may be false. As the precursor lands, a ligand already lets go of much of its hold on the metal, so its binding includes that, and its first barriers aren't those of the whole molecule. Whether a search finds such a form is partly chance, and can make similar precursors' binding differ by over 2 eV. The precursor's carbon has no sink in the model's main runs, so any that stays shuts the face, and limits the growth by assumption. A lack of deposition by the precursor alone, or a window's upper end, is therefore no sign that it's stable. In the other limit, if its carbon can also become graphite with no barrier, which may be too easy, the precursor alone first goes on depositing at 150 °C in rev-vdW-DF2. Only bare C atoms and chains become graphite, so any other fragments can jam the face, and delay that by over 100 K. Near or below the simulated amounts of Ni*, DFT's layers rebuild the face or react, so their saturation is unsure, and a real face may go on reacting.", "rev-vdW-DF2": 423.0, "r²SCAN+rVV10": 448.0, "optB88-vdW": 423.0, "RPBE": 498.0}, {"member": "NiSi(111)", "note": "With shared crowding, 673 K. Any metal from the precursor by itself grows at this compound face's rates, though it would soon cover the face, so such growth may be false. The precursor's carbon has no sink in the model's main runs, so any that stays shuts the face, and limits the growth by assumption. A lack of deposition by the precursor alone, or a window's upper end, is therefore no sign that it's stable. In the other limit, if its carbon can also become graphite with no barrier, which may be too easy, the precursor alone first goes on depositing at 325 °C in rev-vdW-DF2. Only bare C atoms and chains become graphite, so any other fragments can jam the face, and delay that by over 100 K.", "rev-vdW-DF2": 598.0, "r²SCAN+rVV10": 598.0, "optB88-vdW": 598.0, "RPBE": 623.0}, {"member": "NiSi₂(111)", "note": "With shared crowding, 548 K. Any metal from the precursor by itself grows at this compound face's rates, though it would soon cover the face, so such growth may be false. The precursor's carbon has no sink in the model's main runs, so any that stays shuts the face, and limits the growth by assumption. A lack of deposition by the precursor alone, or a window's upper end, is therefore no sign that it's stable. In the other limit, if its carbon can also become graphite with no barrier, which may be too easy, the precursor alone first goes on depositing at 250 °C in rev-vdW-DF2. Only bare C atoms and chains become graphite, so any other fragments can jam the face, and delay that by over 100 K. Near or below the simulated amounts of Ni* and CH2CHCH2*, DFT's layers rebuild the face or react, so their saturation is unsure, and a real face may go on reacting.", "rev-vdW-DF2": 523.0, "r²SCAN+rVV10": 523.0, "optB88-vdW": 523.0, "RPBE": 498.0}, {"member": "δ-Ni₂Si(100)", "note": "With shared crowding, 323 K. Any metal from the precursor by itself grows at this compound face's rates, though it would soon cover the face, so such growth may be false. As the precursor lands, a ligand already lets go of much of its hold on the metal, so its binding includes that, and its first barriers aren't those of the whole molecule. Whether a search finds such a form is partly chance, and can make similar precursors' binding differ by over 2 eV. The precursor's carbon has no sink in the model's main runs, so any that stays shuts the face, and limits the growth by assumption. A lack of deposition by the precursor alone, or a window's upper end, is therefore no sign that it's stable. In the other limit, if its carbon can also become graphite with no barrier, which may be too easy, the precursor alone first goes on depositing at 125 °C in rev-vdW-DF2. Only bare C atoms and chains become graphite, so any other fragments can jam the face, and delay that by over 100 K.", "rev-vdW-DF2": 398.0, "r²SCAN+rVV10": 423.0, "optB88-vdW": 398.0, "RPBE": 373.0}], "agreement": {"margin": 25.0, "all methods but RPBE": {"on_each_member's_sign": {"agree": 4, "disagree": 0}, "on_each_pair's_order": {"agree": 5, "disagree": 0, "too_close_to_tell": 1}}, "all methods": {"on_each_member's_sign": {"agree": 4, "disagree": 0}, "on_each_pair's_order": {"agree": 4, "disagree": 0, "too_close_to_tell": 2}}, "r²SCAN+rVV10 against rev-vdW-DF2": {"on_each_member's_sign": {"agree": 4, "disagree": 0}, "on_each_pair's_order": {"agree": 5, "disagree": 0, "too_close_to_tell": 1}, "mean_difference": 12.5, "mean_absolute_difference_as_percent_of_the_mean_size": 2.6, "mean_absolute_difference_in_changes_between_members_as_percent_of_their_mean_size": 14.3}, "optB88-vdW against rev-vdW-DF2": {"on_each_member's_sign": {"agree": 4, "disagree": 0}, "on_each_pair's_order": {"agree": 5, "disagree": 0, "too_close_to_tell": 1}, "mean_difference": 0.0, "mean_absolute_difference_as_percent_of_the_mean_size": 0.0, "mean_absolute_difference_in_changes_between_members_as_percent_of_their_mean_size": 0.0}, "RPBE against rev-vdW-DF2": {"on_each_member's_sign": {"agree": 4, "disagree": 0}, "on_each_pair's_order": {"agree": 4, "disagree": 0, "too_close_to_tell": 2}, "mean_difference": 12.5, "mean_absolute_difference_as_percent_of_the_mean_size": 7.7, "mean_absolute_difference_in_changes_between_members_as_percent_of_their_mean_size": 50.0}}}, {"quantity": "the width of the film's window of self-limited growth up to 400 °C, in K (25 for each temperature in it)", "methods_and_checks": ["Our own mean-field simulations of thermal ALD on one face of the film, every 25 °C from 50 to 650 °C, with rate constants from plane-wave DFT: rev-vdW-DF2's structures and vibrations, and each functional's single points. Doses are 10 Pa of the precursor for 2 s and 100 Pa of each co-reactant for 10 s. optB88-vdW is close kin to rev-vdW-DF2, and RPBE has no dispersion, which can give a molecule a false barrier to landing. The model has only the film's own surface and buries free carbon only where a quantity says so, so it can miss the decomposition that ends a real window. It assumes that by-products never return, so that an uphill cycle can run, that a dose of Si or B limits itself, and that just one layer of a compound film can react in a cycle, and mixes freely. It also assumes that H and a co-reactant's own species don't crowd the precursor's, though in DFT's layers they do. Many windows rest on that, so a note gives rev-vdW-DF2's value with shared crowding where it differs. Each cycle has its own list of steps, whose choice can change a carbon-bearing precursor's growth hundreds of times, and decide whether there is any. A full layer can jam, since a step's products need their whole size in it, which can give a false lack of growth. Growth can be very sensitive to those sizes: making one residue 7% smaller cut one cycle's a hundredfold, and giving fragments that differ only in H their own sizes, in place of one, moved some onsets by over 200 K, in several functionals alike. Growth counts as the film's where it's near its composition, the precursor doesn't go on depositing with its residues, and no one foreign solid stays favoured, with over one atom a nm² of its foreign elements on the face, through all the doses (in unlimited growth, the precursor's) of the last cycle, or of most of the last ones where they swing. One usually is after some dose, so a real film may be impure. Growth doesn't count as self-limited where a longer dose of the precursor, or of a co-reactant with Al or Zn, was found to raise the deposit steeply, to several layers. All four functionals put every checked deposition from a halide, a carbonyl or RuO4 too far uphill, by about half of its enthalpy's mean size, so a lack of growth, or etching, may be false even where they agree. This model missed our pass mark against published processes (70% of each outcome right, and temperatures within 50 K, better than guessing their median and 75% in order). So did an earlier version, whose cases guided its changes. It ran at its own doses, on flat faces, and is fitted to no case, but wasn't built blind to any. Growth counted, self-limited or not, at any temperature that the paper tried, unless one foreign solid stayed favoured. The figures are rev-vdW-DF2's. Its new cases are too few for a pass. Of 6 processes that grew the metal, it grew it in 3, but all of those are just old cases with one more dose. In 6 that grew an oxide or a nitride, it grew no metal, but nothing else either. For 7 precursors, its temperatures of decomposition were a mean 219 K from the published ones (42% of the absolute temperature; +162 K with its sign), or 120 K (23%; +40 K) if their carbon can become graphite, against 85 K for guessing their median. Many of the published ones are only upper bounds, and one is disputed. On the old cases, which are no test of the changes, it grew the metal in 19 of the 24 that did (RPBE in 4, and rev-vdW-DF2 in 2 if every adsorbate crowds every other), and wrongly in 3 of the 11 that didn't. It was off by 78 K (16%; +58 K) in 18 lowest reported temperatures of growth, against 47 K for guessing, and by 267 K (50%; +255 K) in 8 of decomposition, or 126 K (24%; +37 K) with graphite, against 86 K. Temperatures outside 50 to 650 °C count as those ends, and without graphite 9 of the 15 precursors didn't decompose below 650 °C. Most of the processes that grew the metal burn the ligands of Ru, Rh or Ir, and none confirms the model's growth from a chloride, or of a silicide or an aluminide. The model also missed our pass mark on published processes for Co, Cu, Ni, Pt, W and four nitrides, with no silicide or aluminide among them. They were listed beforehand, but the model was then changed after runs on closely related cycles, and a few weren't calculated. In rev-vdW-DF2 it grew the metal in 13 of 15 that did (7 if every adsorbate crowds every other, and 4 in RPBE), though two of those were only a Cu precursor's own decomposition. The count stayed at 13 until more of nitrogen's steps were added, which made it 14, but that came after these results had been seen, so the gain is no test. It grew the metal in just 2 of 12 more that had been set aside as poorer tests. It grew a conducting nitride in 2 of 10 that did, and only from 450 °C. Of 28 that gave an oxide, another nitride or nothing, it wrongly grew the conductor in 11 (4 with that crowding), and nothing in 14. With O₂ or O₃ as the only co-reactant, all 12 processes of Co, Cu, Ni and W really gave oxides, but it gave the metal in 7. It was off by a mean 122 K (23% of the absolute temperature; +89 K with its sign) in 11 lowest reported temperatures of growth, most of all on the nitrides, against 79 K for guessing their median. In 11 temperatures of decomposition, many only bounds and none on Cu or Ni, it was off by 264 K (51%; +264 K), or 135 K (26%; +84 K) with graphite, against 66 K. Those figures count as 650 °C the 2 that didn't grow below that, and the 7 that didn't decompose (1 with graphite)."], "members": [{"member": "NiSi(010)", "note": "Any metal from the precursor by itself grows at this compound face's rates, though it would soon cover the face, so such growth may be false. As the precursor lands, a ligand already lets go of much of its hold on the metal, so its binding includes that, and its first barriers aren't those of the whole molecule. Whether a search finds such a form is partly chance, and can make similar precursors' binding differ by over 2 eV. The precursor's carbon has no sink in the model's main runs, so any that stays shuts the face, and limits the growth by assumption. A lack of deposition by the precursor alone, or a window's upper end, is therefore no sign that it's stable. In the other limit, if its carbon can also become graphite with no barrier, which may be too easy, the precursor alone first goes on depositing at 150 °C in rev-vdW-DF2. Only bare C atoms and chains become graphite, so any other fragments can jam the face, and delay that by over 100 K. NiCl2 leaves as fast as its vapour pressure in the model allows at 325 to 500 °C in r²SCAN+rVV10. That rate is an upper bound, and the pressure can be several powers of ten off, so any etching, onset or end of growth there is unsure. Near or below the simulated amounts of Ni*, DFT's layers rebuild the face or react, so their saturation is unsure, and a real face may go on reacting.", "rev-vdW-DF2": 0.0, "r²SCAN+rVV10": 0.0, "optB88-vdW": 0.0, "RPBE": 0.0}, {"member": "NiSi(111)", "note": "Any metal from the precursor by itself grows at this compound face's rates, though it would soon cover the face, so such growth may be false. The precursor's carbon has no sink in the model's main runs, so any that stays shuts the face, and limits the growth by assumption. A lack of deposition by the precursor alone, or a window's upper end, is therefore no sign that it's stable. In the other limit, if its carbon can also become graphite with no barrier, which may be too easy, the precursor alone first goes on depositing at 325 °C in rev-vdW-DF2. Only bare C atoms and chains become graphite, so any other fragments can jam the face, and delay that by over 100 K.", "rev-vdW-DF2": 0.0, "r²SCAN+rVV10": 0.0, "optB88-vdW": 0.0, "RPBE": 0.0}, {"member": "NiSi₂(111)", "note": "Any metal from the precursor by itself grows at this compound face's rates, though it would soon cover the face, so such growth may be false. The precursor's carbon has no sink in the model's main runs, so any that stays shuts the face, and limits the growth by assumption. A lack of deposition by the precursor alone, or a window's upper end, is therefore no sign that it's stable. In the other limit, if its carbon can also become graphite with no barrier, which may be too easy, the precursor alone first goes on depositing at 250 °C in rev-vdW-DF2. Only bare C atoms and chains become graphite, so any other fragments can jam the face, and delay that by over 100 K. Growth counts as self-limited at 300 °C in optB88-vdW, though it's unlimited at a lower temperature. Only thresholds tell the two apart, so it may still rise in step with the dose. At 225 °C in RPBE, where no growth is given, Ni starts to deposit within 200 more cycles, though perhaps not as the pure film. A functional was run so long at one temperature at most, so growth may start late at others too. Near or below the simulated amounts of Ni*, CH2CHCH2* and Cl*, DFT's layers rebuild the face or react, so their saturation is unsure, and a real face may go on reacting.", "rev-vdW-DF2": 0.0, "r²SCAN+rVV10": 0.0, "optB88-vdW": 0.0, "RPBE": 0.0}, {"member": "δ-Ni₂Si(100)", "note": "Any metal from the precursor by itself grows at this compound face's rates, though it would soon cover the face, so such growth may be false. As the precursor lands, a ligand already lets go of much of its hold on the metal, so its binding includes that, and its first barriers aren't those of the whole molecule. Whether a search finds such a form is partly chance, and can make similar precursors' binding differ by over 2 eV. The precursor's carbon has no sink in the model's main runs, so any that stays shuts the face, and limits the growth by assumption. A lack of deposition by the precursor alone, or a window's upper end, is therefore no sign that it's stable. In the other limit, if its carbon can also become graphite with no barrier, which may be too easy, the precursor alone first goes on depositing at 125 °C in rev-vdW-DF2. Only bare C atoms and chains become graphite, so any other fragments can jam the face, and delay that by over 100 K. In rev-vdW-DF2 at 150 to 300 °C a dose converts or removes nearly all of the main solid in the one layer within reach, so with a deeper reach it might go on.", "rev-vdW-DF2": 0.0, "r²SCAN+rVV10": 0.0, "optB88-vdW": 0.0, "RPBE": 25.0}], "agreement": {"margin": 25.0, "all methods but RPBE": {"on_each_member's_sign": {"agree": 0, "disagree": 0, "too_close_to_tell": 4}, "on_each_pair's_order": {"agree": 0, "disagree": 0, "too_close_to_tell": 6}}, "all methods": {"on_each_member's_sign": {"agree": 0, "disagree": 0, "too_close_to_tell": 4}, "on_each_pair's_order": {"agree": 0, "disagree": 0, "too_close_to_tell": 6}}, "r²SCAN+rVV10 against rev-vdW-DF2": {"on_each_member's_sign": {"agree": 0, "disagree": 0, "too_close_to_tell": 4}, "on_each_pair's_order": {"agree": 0, "disagree": 0, "too_close_to_tell": 6}, "mean_difference": 0.0, "mean_absolute_difference_as_percent_of_the_mean_size": null, "mean_absolute_difference_in_changes_between_members_as_percent_of_their_mean_size": null}, "optB88-vdW against rev-vdW-DF2": {"on_each_member's_sign": {"agree": 0, "disagree": 0, "too_close_to_tell": 4}, "on_each_pair's_order": {"agree": 0, "disagree": 0, "too_close_to_tell": 6}, "mean_difference": 0.0, "mean_absolute_difference_as_percent_of_the_mean_size": null, "mean_absolute_difference_in_changes_between_members_as_percent_of_their_mean_size": null}, "RPBE against rev-vdW-DF2": {"on_each_member's_sign": {"agree": 0, "disagree": 0, "too_close_to_tell": 4}, "on_each_pair's_order": {"agree": 0, "disagree": 0, "too_close_to_tell": 6}, "mean_difference": 6.25, "mean_absolute_difference_as_percent_of_the_mean_size": null, "mean_absolute_difference_in_changes_between_members_as_percent_of_their_mean_size": null}}}]}